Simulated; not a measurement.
{"series": "Pairs of a vacancy of Ga with a defect on a site of In in crystalline InGaZnO4 with Ga and Zn ordered, at the charge -2", "what_changes": "the partner", "about": "These values are gathered from the members' own records, and the series may have further members that aren't given here. A pair of members is compared in the methods that have both. The methods disagree on it if two put it in opposite orders, each by more than any stated margin, and it's otherwise too close to tell if one is within that margin. Signs are counted likewise. A percentage is null where the mean size is within the margin. Agreement between methods doesn't show that they're right.", "quantities": [{"quantity": "the relaxation volume with the Fermi level tied to the valence band's edge, in Å³", "methods_and_checks": ["Plane-wave PAW DFT, from supercells' stresses, with each method on its own lattice. Against measurements, and as a share of their mean size, HSE06 missed the volumes of 12 dopants in Si, Ge, GaAs and diamond by 20% on average, the pressure shifts of 16 levels in Si, Ge, GaAs and InP by 19%, and the traceless dipoles of 6 defects in Si and diamond by 26%, with every clear sign right. Most of those levels' shifts are largely the band's own. No other host was checked, and so no oxide or nitride."], "members": [{"member": "Hf on a site of In", "HSE06": 2.4, "DD-r²SCAN": 1.7, "r²SCAN": 0.0, "HSEsol": 1.2}, {"member": "Sn on a site of In", "HSE06": 3.1, "DD-r²SCAN": 2.2, "r²SCAN": 0.9, "HSEsol": 1.9}], "agreement": {"margin": 0.7, "all methods": {"on_each_member's_sign": {"agree": 1, "disagree": 0, "too_close_to_tell": 1}, "on_each_pair's_order": {"agree": 0, "disagree": 0, "too_close_to_tell": 1}}, "DD-r²SCAN against HSE06": {"on_each_member's_sign": {"agree": 2, "disagree": 0}, "on_each_pair's_order": {"agree": 0, "disagree": 0, "too_close_to_tell": 1}, "mean_difference": -0.8, "mean_absolute_difference_as_percent_of_the_mean_size": 29.1, "mean_absolute_difference_in_changes_between_members_as_percent_of_their_mean_size": 28.6}, "r²SCAN against HSE06": {"on_each_member's_sign": {"agree": 1, "disagree": 0, "too_close_to_tell": 1}, "on_each_pair's_order": {"agree": 0, "disagree": 0, "too_close_to_tell": 1}, "mean_difference": -2.3, "mean_absolute_difference_as_percent_of_the_mean_size": 83.6, "mean_absolute_difference_in_changes_between_members_as_percent_of_their_mean_size": 28.6}, "HSEsol against HSE06": {"on_each_member's_sign": {"agree": 2, "disagree": 0}, "on_each_pair's_order": {"agree": 0, "disagree": 0, "too_close_to_tell": 1}, "mean_difference": -1.2, "mean_absolute_difference_as_percent_of_the_mean_size": 43.6, "mean_absolute_difference_in_changes_between_members_as_percent_of_their_mean_size": 0.0}}}]}